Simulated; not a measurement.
{"material": "Pnma CaSnO₃(010) on Cmcm BaZnOS(010)", "family": "junctions of semiconductors and insulators", "design": {"substrate": "BaZnOS", "film": "CaSnO3", "fit": 1}, "method": "One abrupt interface between two stoichiometric slabs in vacuum, at 0 K, with the film strained to the substrate. Indices are on the axes of each space group's standard setting. Each crystal was relaxed beforehand in r²SCAN+rVV10 in VASP. The learned potential PET-MAD ranked its faces and endings, and with D3 chose the arrangement, and but for magnetic metals and some other magnets set the film's thinning and inner displacements and each slab's far face, which DFT holds as they are. r²SCAN+rVV10 in our DFT code (PAW, 480 eV, dipole correction) relaxed up to 6 Å on each side of the interface, and the same atoms of each slab alone, for up to three pairs of endings. The values are those of the pair with the highest work of separation less the cost of its two cuts, which is the potential's less what the bare slabs gain in DFT. Band edges are those of the unstrained bulk crystals in HSE06, plus any spin–orbit shift from r²SCAN in VASP, lined up by the atoms' potentials in each slab's middle, and followed to the interface along any field there.", "check_against_measurements": {"summary": "The valence offsets were compared with published measurements on 103 pairs, whatever face was measured, and the conduction offsets on 40, many of them derived from measured gaps. They were 0.91 and 0.93 eV off (root mean square). Half of the valence offsets were within 0.38 eV, but 19 missed by over 1 eV, and the worst by 3.9 eV. Sorted afterwards, those with a face that is said to be made neutral by a partly filled plane, or with a warning of a field, did no better than predicting no change, and those with a gap of over 6 eV were about 1.2 eV off. The work and the dipole are unchecked. About a fifth of the library was added after this comparison: most of its magnets, ordered alloys and semimetals, every crystal of over 24 atoms, and those with Pr, Nd or a noble gas.", "properties": {"valence offset": {"bar": "missed, with a mean error in a change of 0.92 eV, against a bar of 0.35 and 1.76 for predicting no change", "least_change_taken_as_resolved": "0.95 eV"}, "conduction offset": {"bar": "missed, with a mean error in a change of 0.70 eV, against a bar of 0.35 and 1.42 for predicting no change", "least_change_taken_as_resolved": "0.95 eV"}}}, "known_limit": "Our DFT code often warns that a k-mesh, which is shifted off Γ, lacks the crystal's symmetry. For 107 bulk crystals with that warning, the HSE06 gaps were within 0.1 eV of VASP's. Its effect on the slabs is untested.", "warnings": ["Nothing tests how far the two crystals would react in time, or whether this interface could be grown. Other faces, endings or oxygen contents can give very different values."], "substrate": {"formula": "BaZnOS", "space_group": "Cmcm", "lattice_lengths_A": [3.932, 12.838, 6.094], "face": "(010)", "cells_in_the_ending": 1, "outer_planes_before_relaxing": "S, BaZn at 1.2 Å, O₂ at 2.5 Å", "on_the_relaxed_bare_face": "each element's outermost atom lies at a depth of 0.0 Å for S, 1.2 Å for Zn, 1.2 Å for Ba and 2.5 Å for O", "hse06_gap_eV": 3.38, "r2scan_rvv10_gap_without_spin_orbit_coupling_eV": 2.62, "spin_orbit_coupling_included": true, "bare_ionisation_energy_eV": 6.26, "bare_electron_affinity_eV": 2.89}, "film": {"formula": "CaSnO3", "space_group": "Pnma", "lattice_lengths_A": [5.683, 7.885, 5.51], "face": "(010)", "cells_in_the_ending": 1, "outer_planes_before_relaxing": "O₂, Sn₂ at 0.4 Å, O₂ at 0.9 Å, Ca₂O₂ at 2.4 Å", "on_the_relaxed_bare_face": "each element's outermost atom lies at a depth of 0.0 Å for O, 0.5 Å for Sn and 2.3 Å for Ca", "note": "The lattice lengths are the unstrained crystal's, and the bare levels the strained film's.", "hse06_gap_eV": 4.21, "r2scan_rvv10_gap_without_spin_orbit_coupling_eV": 3.25, "spin_orbit_coupling_included": true, "bare_ionisation_energy_eV": 7.58, "bare_electron_affinity_eV": 3.38}, "fit": "3 cells of CaSnO₃(010) on 4 of BaZnOS(010), with [101] along [100], in 95.9 Å² and 246 atoms; the film is strained by +3.3% and −1.2% in the plane and −0.6% along its normal", "values": {"valence_offset_eV": -0.56, "conduction_offset_eV": 0.27, "work_of_separation_J_per_m2": 0.76, "shortest_distance_across_A": 2.61, "interface_dipole_eV": 0.76, "alignment": "straddling (type I), with the lower conduction edge in BaZnOS and the higher valence edge in BaZnOS"}, "standard_errors": {}, "definitions": {"valence_offset_eV": "The film's valence edge less the substrate's.", "conduction_offset_eV": "The film's conduction edge less the substrate's.", "work_of_separation_J_per_m2": "The energy to part the interface into two relaxed slabs, with the film still strained.", "shortest_distance_across_A": "The shortest distance between an atom of the substrate and one of the film.", "interface_dipole_eV": "How far joining raises the film's levels against the substrate's, from where a common vacuum level puts them."}, "search": ["the learned potential PET-MAD, with D3's dispersion, relaxed 32 placings of 2 pairs of endings, and has a work of separation of 0.75 J/m² for this one", "BaZnOS ends, before relaxing and in one cell of its face, in S, BaZn at 1.2 Å, O₂ at 2.5 Å", "CaSnO₃ ends, before relaxing and in one cell of its face, in O₂, Sn₂ at 0.4 Å, O₂ at 0.9 Å, Ca₂O₂ at 2.4 Å"], "other_endings": ["in the same DFT with CaSnO₃ ending in Ca₂O₂, O₂ at 1.5 Å, Sn₂ at 2.0 Å, O₂ at 2.4 Å, which ranks 0.30 J/m² behind: valence offset −0.57 eV, conduction offset +0.26 eV, dipole −0.62 eV and work of separation 0.45 J/m², with a bare ionisation energy of 6.21 eV for CaSnO₃ and Ca–S nearest across (its joined cell's furthest atom, of Ca, moved 0.43 Å)"], "bonding": "shortest distance across 2.61 Å (Sn–S, the film's atom first); contacts within 1.17 times their covalent radii and 0.7 Å of both atoms' shortest: Sn–S 4.2 per nm² at 2.61–2.65 Å, O–Ba 2.1 per nm² at 2.64–2.94 Å, Sn–Ba 2.1 per nm² at 3.52–3.65 Å", "structure": {"cell_A": [[-7.864, 0.0, 0.0], [-3.932, -12.189, 0.0], [0.0, 0.0, 51.2]], "symbols": "S Ba Zn O O Zn Ba S S Ba Zn O O Zn Ba S S Ba Zn O O Zn Ba S S Ba Zn O O Zn Ba S S Ba Zn O O Zn Ba S S Ba Zn O O Zn Ba S S Ba Zn O O Zn Ba S S Ba Zn O O Zn Ba S S Ba Zn O O Zn Ba S S Ba Zn O O Zn Ba S S Ba Zn O O Zn Ba S S Ba Zn O O Zn Ba S Ca Ca O O O O Sn Sn O O Ca Ca O O O O Sn Sn O O Ca Ca O O O O Sn Sn O O Ca Ca O O O O Sn Sn O O Ca Ca O O O O Sn Sn O O Ca Ca O O O O Sn Sn O O Ca Ca O O O O Sn Sn O O Ca Ca O O O O Sn Sn O O Ca Ca O O O O Sn Sn O O Ca Ca O O O O Sn Sn O O Ca Ca O O O O Sn Sn O O Ca Ca O O O O Sn Sn O O Ca Ca O O O O Sn Sn O O Ca Ca O O O O Sn Sn O O Ca Ca O O O O Sn Sn O O", "substrate_atoms": 96, "positions_from_the_learned_potential_A": [[-5.9, -4.57, 6.74], [-5.9, -1.53, 7.91], [-7.87, -4.57, 7.91], [-7.87, -3.02, 9.2], [-7.87, -6.13, 9.19], [-3.93, -1.52, 10.49], [-5.89, -4.57, 10.54], [-5.9, -1.52, 11.68], [-7.86, -4.57, 13.14], [-7.86, -1.52, 14.25], [-5.9, -4.57, 14.35], [-5.9, -3.05, 15.62], [-5.9, -6.09, 15.62], [-5.9, -1.52, 16.88], [-3.93, -4.57, 16.99], [-7.86, -1.52, 18.1], [-5.91, -4.57, 19.57], [-5.9, -1.51, 20.66], [-7.89, -4.57, 20.82], [-7.83, -3.06, 22.09], [-7.88, -6.07, 22.11], [-3.88, -1.5, 23.23], [-5.87, -4.49, 23.4], [-5.84, -1.39, 24.3], [-1.97, -4.57, 6.74], [-1.96, -1.53, 7.91], [-3.93, -4.57, 7.91], [-3.94, -3.02, 9.2], [-3.93, -6.13, 9.19], [-7.86, -1.52, 10.49], [-1.96, -4.57, 10.54], [-1.97, -1.52, 11.68], [-3.93, -4.57, 13.14], [-3.93, -1.52, 14.25], [-1.97, -4.57, 14.35], [-1.97, -3.05, 15.62], [-9.83, -6.09, 15.62], [-1.97, -1.52, 16.88], [-7.86, -4.57, 16.99], [-3.93, -1.52, 18.1], [-1.95, -4.57, 19.54], [-1.94, -1.51, 20.66], [-3.92, -4.57, 20.74], [-3.92, -3.09, 22.06], [-3.91, -6.07, 22.03], [-7.88, -1.49, 23.3], [-2.1, -4.68, 23.51], [-1.98, -1.57, 24.44], [-5.9, -10.66, 6.74], [-5.9, -7.62, 7.91], [-7.87, -10.67, 7.91], [-7.87, -9.12, 9.2], [-3.93, -0.04, 9.19], [-3.93, -7.62, 10.49], [-5.89, -10.66, 10.54], [-5.9, -7.62, 11.68], [-7.86, -10.67, 13.14], [-7.86, -7.62, 14.25], [-5.9, -10.67, 14.35], [-5.9, -9.14, 15.62], [-1.97, 0.0, 15.62], [-5.9, -7.62, 16.88], [-3.93, -10.67, 16.99], [-7.86, -7.62, 18.1], [-5.9, -10.67, 19.46], [-5.92, -7.64, 20.64], [-7.81, -10.66, 20.74], [-7.82, -9.15, 22.01], [-7.82, -12.18, 21.97], [-3.98, -7.65, 23.22], [-5.92, -10.63, 23.59], [-5.86, -7.51, 24.43], [-9.83, -10.66, 6.74], [-9.83, -7.62, 7.91], [-3.93, -10.67, 7.91], [-3.94, -9.12, 9.2], [-7.87, -0.04, 9.19], [-7.86, -7.62, 10.49], [-9.83, -10.66, 10.54], [-9.83, -7.62, 11.68], [-3.93, -10.67, 13.14], [-3.93, -7.62, 14.25], [-9.83, -10.67, 14.35], [-9.83, -9.14, 15.62], [-5.9, 0.0, 15.62], [-9.83, -7.62, 16.88], [-7.86, -10.67, 16.99], [-3.93, -7.62, 18.1], [-9.83, -10.66, 19.56], [-9.82, -7.62, 20.66], [-3.99, -10.67, 20.73], [-4.01, -9.16, 21.97], [-3.97, -12.17, 22.01], [-7.84, -7.65, 23.3], [-9.86, -10.69, 23.3], [-9.88, -7.82, 24.29], [-4.01, -2.44, 44.26], [-7.71, -10.3, 44.25], [-5.81, -1.02, 44.46], [-1.19, -0.31, 44.46], [-7.59, -12.18, 42.9], [-10.01, -10.65, 42.9], [-1.72, -0.5, 42.52], [-5.62, -0.47, 42.52], [-7.6, -0.95, 42.1], [-5.19, -2.52, 42.11], [-11.36, -10.87, 40.53], [-7.35, -2.67, 40.54], [-9.29, -12.11, 40.56], [-2.27, -0.75, 40.55], [-5.25, -2.52, 39.01], [-7.6, -0.89, 39.04], [-5.63, -0.49, 38.6], [-1.7, -0.49, 38.6], [-9.94, -10.66, 38.19], [-3.66, -0.09, 38.16], [-3.82, -2.29, 36.64], [-7.84, -10.5, 36.64], [-5.9, -1.06, 36.64], [-1.12, -0.23, 36.64], [-3.66, -0.09, 35.12], [-9.94, -10.66, 35.09], [-1.7, -0.49, 34.68], [-5.63, -0.49, 34.68], [-7.6, -0.89, 34.24], [-5.25, -2.52, 34.27], [-11.37, -10.88, 32.72], [-7.35, -2.67, 32.72], [-9.29, -12.11, 32.72], [-2.27, -0.75, 32.72], [-5.27, -2.52, 31.12], [-7.61, -0.87, 31.21], [-5.64, -0.48, 30.78], [-1.7, -0.49, 30.76], [-9.95, -10.65, 30.35], [-3.67, -0.1, 30.3], [-3.84, -2.24, 28.84], [-7.86, -10.57, 28.66], [-5.96, -0.85, 28.82], [-1.22, -0.16, 28.78], [-3.7, -0.24, 27.17], [-9.88, -10.67, 26.96], [-1.72, -0.46, 26.82], [-5.72, -0.56, 26.82], [-7.67, -0.96, 26.57], [-5.26, -2.57, 26.93], [-7.94, -6.5, 44.26], [-7.71, -2.17, 44.25], [-1.87, -5.08, 44.46], [-5.13, -4.37, 44.46], [-7.59, -4.05, 42.9], [-2.15, -2.53, 42.9], [-5.65, -4.56, 42.52], [-1.69, -4.53, 42.52], [-3.67, -5.01, 42.1], [-9.12, -6.58, 42.11], [-3.5, -2.75, 40.53], [-3.41, -6.74, 40.54], [-1.43, -3.98, 40.56], [-6.2, -4.81, 40.55], [-9.18, -6.58, 39.01], [-3.67, -4.95, 39.04], [-1.7, -4.56, 38.6], [-5.63, -4.55, 38.6], [-2.07, -2.53, 38.19], [-7.59, -4.16, 38.16], [-7.75, -6.35, 36.64], [-7.84, -2.38, 36.64], [-1.97, -5.13, 36.64], [-5.06, -4.3, 36.64], [-7.59, -4.15, 35.12], [-2.08, -2.53, 35.09], [-5.63, -4.55, 34.68], [-1.7, -4.56, 34.68], [-3.67, -4.96, 34.24], [-9.18, -6.58, 34.27], [-3.5, -2.76, 32.72], [-3.42, -6.73, 32.72], [-1.42, -3.99, 32.72], [-6.2, -4.81, 32.72], [-9.18, -6.59, 31.15], [-3.66, -4.93, 31.29], [-1.69, -4.54, 30.78], [-5.61, -4.59, 30.77], [-2.07, -2.53, 30.39], [-7.57, -4.21, 30.2], [-7.78, -6.42, 28.8], [-7.78, -2.35, 28.66], [-2.05, -5.15, 28.88], [-4.88, -4.41, 28.88], [-7.58, -4.26, 27.01], [-1.97, -2.58, 27.41], [-5.54, -4.55, 27.0], [-1.82, -4.55, 27.01], [-3.66, -4.79, 25.96], [-9.16, -6.49, 26.75], [-4.01, -10.56, 44.26], [-3.78, -6.24, 44.25], [-5.81, -9.14, 44.46], [-9.06, -8.44, 44.46], [-3.66, -8.12, 42.9], [-6.08, -6.59, 42.9], [-9.58, -8.62, 42.52], [-5.62, -8.59, 42.52], [-7.6, -9.08, 42.1], [-5.19, -10.64, 42.11], [-7.43, -6.81, 40.53], [-7.35, -10.8, 40.54], [-5.36, -8.04, 40.56], [-10.14, -8.87, 40.55], [-5.25, -10.64, 39.01], [-7.6, -9.02, 39.04], [-5.63, -8.62, 38.6], [-9.56, -8.62, 38.6], [-6.0, -6.59, 38.19], [-3.66, -8.22, 38.16], [-3.82, -10.42, 36.64], [-3.91, -6.44, 36.64], [-5.9, -9.19, 36.64], [-8.99, -8.36, 36.64], [-3.66, -8.22, 35.12], [-6.01, -6.59, 35.09], [-9.56, -8.62, 34.68], [-5.63, -8.62, 34.68], [-7.6, -9.02, 34.24], [-5.25, -10.64, 34.27], [-7.44, -6.82, 32.72], [-7.35, -10.79, 32.72], [-5.36, -8.05, 32.72], [-10.14, -8.87, 32.72], [-5.28, -10.66, 31.21], [-7.6, -9.01, 31.21], [-5.64, -8.67, 30.76], [-9.55, -8.65, 30.77], [-5.99, -6.63, 30.37], [-3.66, -8.28, 30.34], [-3.73, -10.46, 28.69], [-3.9, -6.61, 28.85], [-5.9, -9.24, 28.76], [-9.04, -8.44, 28.79], [-3.69, -8.41, 27.23], [-5.82, -6.58, 27.38], [-9.56, -8.52, 26.8], [-5.72, -8.64, 26.82], [-7.66, -9.07, 26.4], [-5.34, -10.65, 26.14]], "relaxed_positions_A": [[-5.9, -4.57, 6.74], [-5.9, -1.53, 7.91], [-7.87, -4.57, 7.91], [-7.87, -3.02, 9.2], [-7.87, -6.13, 9.19], [-3.93, -1.52, 10.49], [-5.89, -4.57, 10.54], [-5.9, -1.52, 11.68], [-7.86, -4.57, 13.14], [-7.86, -1.52, 14.25], [-5.9, -4.57, 14.35], [-5.9, -3.05, 15.62], [-5.9, -6.09, 15.62], [-5.9, -1.52, 16.88], [-3.93, -4.57, 16.99], [-7.86, -1.52, 18.1], [-5.91, -4.57, 19.59], [-5.89, -1.51, 20.65], [-7.89, -4.57, 20.83], [-7.83, -3.06, 22.1], [-7.89, -6.06, 22.12], [-3.87, -1.5, 23.23], [-5.88, -4.49, 23.39], [-5.84, -1.37, 24.31], [-1.97, -4.57, 6.74], [-1.96, -1.53, 7.91], [-3.93, -4.57, 7.91], [-3.94, -3.02, 9.2], [-3.93, -6.13, 9.19], [-7.86, -1.52, 10.49], [-1.96, -4.57, 10.54], [-1.97, -1.52, 11.68], [-3.93, -4.57, 13.14], [-3.93, -1.52, 14.25], [-1.97, -4.57, 14.35], [-1.97, -3.05, 15.62], [-9.83, -6.09, 15.62], [-1.97, -1.52, 16.88], [-7.86, -4.57, 16.99], [-3.93, -1.52, 18.1], [-1.95, -4.57, 19.56], [-1.95, -1.51, 20.66], [-3.92, -4.57, 20.75], [-3.92, -3.1, 22.07], [-3.9, -6.07, 22.05], [-7.88, -1.49, 23.29], [-2.09, -4.7, 23.52], [-1.97, -1.57, 24.44], [-5.9, -10.66, 6.74], [-5.9, -7.62, 7.91], [-7.87, -10.67, 7.91], [-7.87, -9.12, 9.2], [-3.93, -0.04, 9.19], [-3.93, -7.62, 10.49], [-5.89, -10.66, 10.54], [-5.9, -7.62, 11.68], [-7.86, -10.67, 13.14], [-7.86, -7.62, 14.25], [-5.9, -10.67, 14.35], [-5.9, -9.14, 15.62], [-1.97, 0.0, 15.62], [-5.9, -7.62, 16.88], [-3.93, -10.67, 16.99], [-7.86, -7.62, 18.1], [-5.9, -10.67, 19.45], [-5.91, -7.64, 20.64], [-7.8, -10.66, 20.73], [-7.8, -9.16, 22.0], [-7.8, -12.18, 21.96], [-3.98, -7.65, 23.22], [-5.91, -10.64, 23.59], [-5.86, -7.52, 24.44], [-9.83, -10.66, 6.74], [-9.83, -7.62, 7.91], [-3.93, -10.67, 7.91], [-3.94, -9.12, 9.2], [-7.87, -0.04, 9.19], [-7.86, -7.62, 10.49], [-9.83, -10.66, 10.54], [-9.83, -7.62, 11.68], [-3.93, -10.67, 13.14], [-3.93, -7.62, 14.25], [-9.83, -10.67, 14.35], [-9.83, -9.14, 15.62], [-5.9, 0.0, 15.62], [-9.83, -7.62, 16.88], [-7.86, -10.67, 16.99], [-3.93, -7.62, 18.1], [-9.83, -10.66, 19.58], [-9.82, -7.63, 20.66], [-4.0, -10.67, 20.72], [-4.01, -9.16, 21.97], [-3.97, -12.17, 22.0], [-7.83, -7.66, 23.3], [-9.84, -10.7, 23.25], [-9.87, -7.85, 24.29], [-4.02, -2.43, 44.27], [-7.72, -10.3, 44.26], [-5.81, -1.01, 44.47], [-1.2, -0.31, 44.47], [-7.59, -12.18, 42.91], [-10.02, -10.65, 42.91], [-1.73, -0.5, 42.53], [-5.62, -0.46, 42.53], [-7.6, -0.95, 42.11], [-5.2, -2.52, 42.12], [-11.36, -10.87, 40.54], [-7.35, -2.67, 40.55], [-9.3, -12.1, 40.57], [-2.28, -0.74, 40.56], [-5.26, -2.52, 39.02], [-7.61, -0.89, 39.05], [-5.63, -0.49, 38.61], [-1.7, -0.49, 38.61], [-9.94, -10.65, 38.2], [-3.66, -0.09, 38.17], [-3.83, -2.29, 36.65], [-7.85, -10.5, 36.65], [-5.91, -1.06, 36.65], [-1.13, -0.23, 36.65], [-3.66, -0.09, 35.13], [-9.94, -10.65, 35.09], [-1.7, -0.49, 34.69], [-5.63, -0.49, 34.69], [-7.61, -0.89, 34.25], [-5.26, -2.52, 34.28], [-11.37, -10.88, 32.73], [-7.36, -2.67, 32.73], [-9.29, -12.11, 32.73], [-2.28, -0.75, 32.73], [-5.28, -2.52, 31.14], [-7.62, -0.87, 31.22], [-5.64, -0.47, 30.79], [-1.71, -0.49, 30.77], [-9.95, -10.64, 30.36], [-3.67, -0.1, 30.3], [-3.84, -2.22, 28.85], [-7.88, -10.56, 28.65], [-5.96, -0.86, 28.84], [-1.23, -0.16, 28.79], [-3.7, -0.23, 27.17], [-9.87, -10.68, 26.99], [-1.72, -0.46, 26.83], [-5.72, -0.57, 26.83], [-7.67, -0.98, 26.61], [-5.24, -2.58, 26.94], [-7.95, -6.5, 44.27], [-7.72, -2.17, 44.26], [-1.88, -5.08, 44.47], [-5.13, -4.37, 44.47], [-7.59, -4.05, 42.91], [-2.15, -2.53, 42.91], [-5.66, -4.56, 42.53], [-1.69, -4.53, 42.53], [-3.67, -5.01, 42.11], [-9.13, -6.58, 42.12], [-3.5, -2.74, 40.54], [-3.42, -6.73, 40.55], [-1.44, -3.98, 40.57], [-6.21, -4.81, 40.56], [-9.19, -6.58, 39.02], [-3.67, -4.95, 39.05], [-1.7, -4.55, 38.61], [-5.64, -4.55, 38.61], [-2.08, -2.53, 38.2], [-7.6, -4.15, 38.17], [-7.76, -6.35, 36.65], [-7.85, -2.38, 36.65], [-1.98, -5.12, 36.65], [-5.06, -4.29, 36.65], [-7.59, -4.15, 35.13], [-2.08, -2.53, 35.09], [-5.63, -4.55, 34.69], [-1.7, -4.55, 34.69], [-3.68, -4.95, 34.25], [-9.19, -6.58, 34.28], [-3.51, -2.75, 32.73], [-3.42, -6.73, 32.73], [-1.43, -3.98, 32.73], [-6.21, -4.81, 32.73], [-9.19, -6.59, 31.17], [-3.67, -4.92, 31.31], [-1.7, -4.54, 30.79], [-5.62, -4.59, 30.79], [-2.07, -2.52, 30.4], [-7.57, -4.22, 30.22], [-7.77, -6.41, 28.81], [-7.79, -2.34, 28.68], [-2.06, -5.16, 28.9], [-4.88, -4.4, 28.9], [-7.58, -4.25, 27.05], [-1.98, -2.59, 27.44], [-5.53, -4.54, 27.02], [-1.82, -4.55, 27.03], [-3.66, -4.8, 26.0], [-9.13, -6.47, 26.74], [-4.02, -10.56, 44.27], [-3.79, -6.23, 44.26], [-5.81, -9.14, 44.47], [-9.06, -8.43, 44.47], [-3.66, -8.11, 42.91], [-6.09, -6.59, 42.91], [-9.59, -8.62, 42.53], [-5.62, -8.59, 42.53], [-7.6, -9.08, 42.11], [-5.2, -10.64, 42.12], [-7.43, -6.81, 40.54], [-7.35, -10.8, 40.55], [-5.37, -8.04, 40.57], [-10.14, -8.87, 40.56], [-5.26, -10.64, 39.02], [-7.61, -9.01, 39.05], [-5.63, -8.62, 38.61], [-9.57, -8.62, 38.61], [-6.01, -6.59, 38.2], [-3.66, -8.22, 38.17], [-3.83, -10.42, 36.65], [-3.92, -6.44, 36.65], [-5.91, -9.19, 36.65], [-8.99, -8.36, 36.65], [-3.66, -8.21, 35.13], [-6.01, -6.59, 35.09], [-9.57, -8.62, 34.69], [-5.63, -8.62, 34.69], [-7.61, -9.02, 34.25], [-5.26, -10.64, 34.28], [-7.44, -6.82, 32.73], [-7.36, -10.79, 32.73], [-5.36, -8.05, 32.73], [-10.14, -8.87, 32.73], [-5.29, -10.65, 31.22], [-7.61, -9.0, 31.22], [-5.64, -8.67, 30.77], [-9.56, -8.64, 30.78], [-5.99, -6.63, 30.38], [-3.67, -8.29, 30.35], [-3.74, -10.46, 28.69], [-3.91, -6.61, 28.86], [-5.9, -9.23, 28.77], [-9.06, -8.42, 28.8], [-3.7, -8.41, 27.24], [-5.82, -6.57, 27.39], [-9.57, -8.5, 26.81], [-5.72, -8.62, 26.83], [-7.66, -9.08, 26.46], [-5.34, -10.65, 26.16]], "largest_force_eV_per_A": 0.076}, "run_times": ["structure search with the learned potential PET-MAD and D3 (246 atoms): 716 s on 16 vCPUs (AMD EPYC).", "r²SCAN+rVV10 potentials and edges of a bulk crystal in our DFT code, 2 runs (8 to 20 atoms): 6 to 7 s each on 16 vCPUs (AMD EPYC, Intel Xeon).", "HSE06 band edges of a bulk crystal in our DFT code (8 atoms): 10 s on 16 vCPUs (AMD EPYC).", "HSE06 band edges of a bulk crystal in our DFT code (20 atoms): 8 s on 60 vCPUs (AMD EPYC).", "r²SCAN+rVV10 relaxation of a slab in our DFT code, 5 runs (96 to 246 atoms): 86 to 403 s each on 16 vCPUs (AMD EPYC).", "r²SCAN+rVV10 single point of a slab in our DFT code, 5 runs (96 to 246 atoms): 54 to 564 s each on 16 vCPUs (AMD EPYC)."]}